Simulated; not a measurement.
{"series": "Wet etching by F⁻, with no further water molecules: Si–OSiH₃, with OH or CH₃ on the centre", "what_changes": "the number of CH₃ groups on the centre", "about": "These values are gathered from the members' own records, and the series may have further members that aren't given here. A pair of members is compared in the methods that have both. The methods disagree on it if two put it in opposite orders, each by more than any stated margin, and it's otherwise too close to tell if one is within that margin. Signs are counted likewise. A percentage is null where the mean size is within the margin. Agreement between methods doesn't show that they're right.", "quantities": [{"quantity": "the free-energy barrier at 25 °C, in kJ/mol, as the largest rise from the separate reactants, their complex or an intermediate", "methods_and_checks": ["Each cluster is a free molecule, whose name gives the bond that breaks after a dash, or as atoms 1 and 2 of its SMILES, and one step's rate isn't a film's etch rate. The functionals' values are def2-TZVPD single points by PySCF 2.15.1, in SMD water unless another continuum is named, on B3LYP-D4's structures, which a learned potential proposed, and with B3LYP-D4's vibrations. Any CCSD(T) is Psi4 1.11's DLPNO, with MP2's correction to the basis limit and ωB97M-V's solvation. The separate reactants are the cluster alone, and the etchant with its waters, each at 1 mol/L but for water, which is pure. Every method's barrier is along the path whose top is the lowest found by ωB97M-V, though it may start from a minimum beside that path, and every method's highest free energy is on that same path, which needn't be the lowest by the other methods. These calculations missed their check against measurements. ωB97M-V's barriers are 13 kJ/mol (17%) off on average for molecules in water, and order 49 of 53 clearly different pairs rightly, but its differences are about as far off as the measured ones are large. Against films' etch rates it's 27 kJ/mol (30%) off for Si, Ge and their compounds, and 44 (54%) too low for metals' oxides. It orders only 24 of 35 clear pairs of films rightly, and wrongly makes nitride faster than silica in dilute HF, and Ge slower than Si in H₂O₂.", "The continuum alone hydrates a small ion too weakly, so with few waters the separate reactants lie too high, by tens of kJ/mol where there are none, and the levels above them are too low. The barrier can still be much higher, with so little water to carry a proton or hydrate the group that leaves."], "members": [{"member": "Si(OH)₃–OSiH₃", "note": "Associative.", "ωB97M-V": 43.7, "PBE0-D3(BJ)": 37.9, "r²SCAN-D4": 38.5, "LC-ωPBE-D3(BJ)": 46.7, "CCSD(T)": 42.2, "ωB97M-V in C-PCM": 40.7}, {"member": "Si(CH₃)(OH)₂–OSiH₃", "note": "Associative.", "ωB97M-V": 33.8, "PBE0-D3(BJ)": 39.3, "r²SCAN-D4": 35.5, "LC-ωPBE-D3(BJ)": 42.5, "CCSD(T)": 31.3, "ωB97M-V in C-PCM": 36.6}], "agreement": {"margin": 4.0, "all methods": {"on_each_member's_sign": {"agree": 2, "disagree": 0}, "on_each_pair's_order": {"agree": 0, "disagree": 0, "too_close_to_tell": 1}}, "PBE0-D3(BJ) against ωB97M-V": {"on_each_member's_sign": {"agree": 2, "disagree": 0}, "on_each_pair's_order": {"agree": 0, "disagree": 0, "too_close_to_tell": 1}, "mean_difference": -0.15, "mean_absolute_difference_as_percent_of_the_mean_size": 14.6, "mean_absolute_difference_in_changes_between_members_as_percent_of_their_mean_size": 114.1}, "r²SCAN-D4 against ωB97M-V": {"on_each_member's_sign": {"agree": 2, "disagree": 0}, "on_each_pair's_order": {"agree": 0, "disagree": 0, "too_close_to_tell": 1}, "mean_difference": -1.75, "mean_absolute_difference_as_percent_of_the_mean_size": 8.9, "mean_absolute_difference_in_changes_between_members_as_percent_of_their_mean_size": 69.7}, "LC-ωPBE-D3(BJ) against ωB97M-V": {"on_each_member's_sign": {"agree": 2, "disagree": 0}, "on_each_pair's_order": {"agree": 1, "disagree": 0}, "mean_difference": 5.85, "mean_absolute_difference_as_percent_of_the_mean_size": 15.1, "mean_absolute_difference_in_changes_between_members_as_percent_of_their_mean_size": 57.6}, "CCSD(T) against ωB97M-V": {"on_each_member's_sign": {"agree": 2, "disagree": 0}, "on_each_pair's_order": {"agree": 1, "disagree": 0}, "mean_difference": -2.0, "mean_absolute_difference_as_percent_of_the_mean_size": 5.2, "mean_absolute_difference_in_changes_between_members_as_percent_of_their_mean_size": 10.1}, "ωB97M-V in C-PCM against ωB97M-V": {"on_each_member's_sign": {"agree": 2, "disagree": 0}, "on_each_pair's_order": {"agree": 1, "disagree": 0}, "mean_difference": -0.1, "mean_absolute_difference_as_percent_of_the_mean_size": 7.5, "mean_absolute_difference_in_changes_between_members_as_percent_of_their_mean_size": 58.6}}}, {"quantity": "the path's highest free energy above the separate reactants at 25 °C, in kJ/mol", "methods_and_checks": ["Each cluster is a free molecule, whose name gives the bond that breaks after a dash, or as atoms 1 and 2 of its SMILES, and one step's rate isn't a film's etch rate. The functionals' values are def2-TZVPD single points by PySCF 2.15.1, in SMD water unless another continuum is named, on B3LYP-D4's structures, which a learned potential proposed, and with B3LYP-D4's vibrations. Any CCSD(T) is Psi4 1.11's DLPNO, with MP2's correction to the basis limit and ωB97M-V's solvation. The separate reactants are the cluster alone, and the etchant with its waters, each at 1 mol/L but for water, which is pure. Every method's barrier is along the path whose top is the lowest found by ωB97M-V, though it may start from a minimum beside that path, and every method's highest free energy is on that same path, which needn't be the lowest by the other methods. These calculations missed their check against measurements. ωB97M-V's barriers are 13 kJ/mol (17%) off on average for molecules in water, and order 49 of 53 clearly different pairs rightly, but its differences are about as far off as the measured ones are large. Against films' etch rates it's 27 kJ/mol (30%) off for Si, Ge and their compounds, and 44 (54%) too low for metals' oxides. It orders only 24 of 35 clear pairs of films rightly, and wrongly makes nitride faster than silica in dilute HF, and Ge slower than Si in H₂O₂.", "The continuum alone hydrates a small ion too weakly, so with few waters the separate reactants lie too high, by tens of kJ/mol where there are none, and the levels above them are too low. The barrier can still be much higher, with so little water to carry a proton or hydrate the group that leaves."], "members": [{"member": "Si(OH)₃–OSiH₃", "ωB97M-V": -10.6, "PBE0-D3(BJ)": -11.3, "r²SCAN-D4": -22.7, "LC-ωPBE-D3(BJ)": 1.9, "CCSD(T)": -15.2, "ωB97M-V in C-PCM": -8.1}, {"member": "Si(CH₃)(OH)₂–OSiH₃", "ωB97M-V": -4.7, "PBE0-D3(BJ)": -3.0, "r²SCAN-D4": -14.3, "LC-ωPBE-D3(BJ)": 7.8, "CCSD(T)": -8.5, "ωB97M-V in C-PCM": -1.3}], "agreement": {"margin": 4.0, "all methods": {"on_each_member's_sign": {"agree": 0, "disagree": 1, "too_close_to_tell": 1}, "on_each_pair's_order": {"agree": 1, "disagree": 0}}, "PBE0-D3(BJ) against ωB97M-V": {"on_each_member's_sign": {"agree": 1, "disagree": 0, "too_close_to_tell": 1}, "on_each_pair's_order": {"agree": 1, "disagree": 0}, "mean_difference": 0.5, "mean_absolute_difference_as_percent_of_the_mean_size": 15.7, "mean_absolute_difference_in_changes_between_members_as_percent_of_their_mean_size": 40.7}, "r²SCAN-D4 against ωB97M-V": {"on_each_member's_sign": {"agree": 2, "disagree": 0}, "on_each_pair's_order": {"agree": 1, "disagree": 0}, "mean_difference": -10.9, "mean_absolute_difference_as_percent_of_the_mean_size": 141.8, "mean_absolute_difference_in_changes_between_members_as_percent_of_their_mean_size": 42.4}, "LC-ωPBE-D3(BJ) against ωB97M-V": {"on_each_member's_sign": {"agree": 0, "disagree": 1, "too_close_to_tell": 1}, "on_each_pair's_order": {"agree": 1, "disagree": 0}, "mean_difference": 12.5, "mean_absolute_difference_as_percent_of_the_mean_size": 163.4, "mean_absolute_difference_in_changes_between_members_as_percent_of_their_mean_size": 0.0}, "CCSD(T) against ωB97M-V": {"on_each_member's_sign": {"agree": 2, "disagree": 0}, "on_each_pair's_order": {"agree": 1, "disagree": 0}, "mean_difference": -4.2, "mean_absolute_difference_as_percent_of_the_mean_size": 54.9, "mean_absolute_difference_in_changes_between_members_as_percent_of_their_mean_size": 13.6}, "ωB97M-V in C-PCM against ωB97M-V": {"on_each_member's_sign": {"agree": 1, "disagree": 0, "too_close_to_tell": 1}, "on_each_pair's_order": {"agree": 1, "disagree": 0}, "mean_difference": 2.95, "mean_absolute_difference_as_percent_of_the_mean_size": 38.6, "mean_absolute_difference_in_changes_between_members_as_percent_of_their_mean_size": 15.3}}}]}